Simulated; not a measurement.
{"formula": "Pa2N3Cl", "space_group": "C2/m", "property": "lattice thermal conductivity", "of": {"temperature_K": 300}, "method": {"name": "the phonons' Boltzmann equation with three-phonon, four-phonon and isotope scattering, and wave-like tunnelling between branches, on forces from r²SCAN+rVV10", "program": "The DFT code, phono3py 4.13 and FourPhonon 1.3, with our own scripts for the force constants", "known_error": "In our test of r²SCAN near 300 K on 44 crystals that are bonded in three dimensions, it lay typically 13% above single crystals' measured values and 50% above polycrystals', and one in ten was off by a factor of 2."}, "notes": ["The crystal is taken as perfectly ordered, and any mixing of its elements on one kind of site, as in a solid solution, would usually lower the conductivity, and greatly if their masses differ widely.", "The conductivity is a mean over directions, for the perfect lattice as it is at 0 K, whether or not that survives to this temperature.", "The force constants were fitted to the forces in 118 randomly displaced supercells, with Born charges found by perturbation theory with r²SCAN.", "The strongest bonds set the cubic forces' share, which says little of a loosely held atom.", "The carriers' medians are weighted by the heat that each mode carries, and that of the free path needn't be the product of the other two. These medians follow whichever modes still carry the heat, so more scattering can raise them.", "The carriers' speed along a direction is only its part that way, and the figures that name no direction are of the mean.", "Branches are counted from the lowest at each wavevector.", "The phonons' mesh has 702 wavevectors, and a listed mode's share of the heat is that of all its equivalent wavevectors together. The modes nearest Γ also stand for the longer waves that the mesh misses, so their shares, and those of the lowest frequencies, depend on the mesh.", "Tunnelling between branches is in the conductivity, and is left out of the shares of the heat and of the medians.", "An element's sites are numbered in the order in which the structure lists them.", "Pa is taken as one isotope, and the defects that radioactive decay leaves in a real crystal, which lower its conductivity, are left out.", "Wavevectors q are in the reciprocal axes of the conventional cell.", "The vibrations are calculated without spin–orbit coupling, which can shift them with such heavy atoms.", "The remaining notes are on the crystal's structure and ground state.", "Few compounds of Pa have been made, so a missing competing phase is likelier than usual.", "The gap in r²SCAN+rVV10 is typically 20 to 30% too narrow, by our tests."], "caution": "The crystal's structure or ground state is in some doubt; see the notes after the results.", "values": {"conductivity_W_per_m_K": 6.1, "conductivity_by_axis_W_per_m_K": {"a": 1.4, "b": 9.1, "c": 7.8}, "isotopically_pure_conductivity_W_per_m_K": 6.1, "conductivity_in_100_nm_grains_W_per_m_K": 4.0, "conductivity_by_axis_within_one_100_nm_grain_W_per_m_K": {"a": 0.67, "b": 6.7, "c": 4.7}, "frequency_below_which_heat_is_carried_in_100_nm_grains_cm-1": {"50%": 66, "90%": 379}, "percent_of_heat_by_the_lowest_three_branches_in_100_nm_grains": 67, "lattice_thermal_diffusivity_mm2_per_s": 3.1, "isochoric_heat_capacity_MJ_per_m3_K": 1.94, "heat_carriers": {"median_free_path_nm": 41, "median_speed_km_per_s": 2.4, "median_lifetime_ps": 15, "percent_of_heat_capacity_that_carries_half_the_heat": 1.6}, "heat_carriers_along_the_best_direction": {"median_speed_km_per_s": 2.1, "median_lifetime_ps": 8.9, "percent_of_heat_capacity_that_carries_half_the_heat": 1.9}, "heat_carriers_along_the_worst_direction": {"median_speed_km_per_s": 1.4, "median_lifetime_ps": 67, "percent_of_heat_capacity_that_carries_half_the_heat": 0.07}, "frequency_below_which_heat_is_carried_cm-1": {"50%": 47, "90%": 187}, "percent_of_heat_by_frequency_cm-1": {"0 to 50": 52, "50 to 100": 28, "100 to 150": 7, "150 to 200": 3, "200 to 250": 1, "250 to 300": 0, "300 to 350": 1, "350 to 400": 1, "400 to 450": 1, "over 450": 5}, "percent_of_heat_by_branch": {"1": 26, "2": 25, "3": 27, "4": 2, "5": 2, "6": 1, "7 to 36": 17}, "modes_that_carry_the_most_heat": [{"branch": 3, "at": "q = (0, 0, 1/9)", "equivalent_wavevectors": 2, "frequency_cm-1": 29, "speed_km_per_s": 5.1, "lifetime_ps": 66, "percent_of_heat": 2.6}, {"branch": 2, "at": "q = (0, 1/13, 1/9)", "equivalent_wavevectors": 4, "frequency_cm-1": 28, "speed_km_per_s": 3.2, "lifetime_ps": 78, "percent_of_heat": 2.5}, {"branch": 3, "at": "q = (1/3, 1/13, 0)", "equivalent_wavevectors": 4, "frequency_cm-1": 38, "speed_km_per_s": 4.6, "lifetime_ps": 31, "percent_of_heat": 2.1}, {"branch": 3, "at": "q = (0, 1/13, 0)", "equivalent_wavevectors": 2, "frequency_cm-1": 35, "speed_km_per_s": 5.1, "lifetime_ps": 34, "percent_of_heat": 1.7}, {"branch": 3, "at": "q = (1/3, 0, 1/9)", "equivalent_wavevectors": 2, "frequency_cm-1": 33, "speed_km_per_s": 4.6, "lifetime_ps": 50, "percent_of_heat": 1.6}, {"branch": 2, "at": "q = (1/3, 1/13, 1/9)", "equivalent_wavevectors": 4, "frequency_cm-1": 31, "speed_km_per_s": 3.0, "lifetime_ps": 62, "percent_of_heat": 1.5}, {"branch": 3, "at": "q = (1/3, 0, −1/9)", "equivalent_wavevectors": 2, "frequency_cm-1": 32, "speed_km_per_s": 4.5, "lifetime_ps": 45, "percent_of_heat": 1.5}, {"branch": 3, "at": "q = (1/3, 0, 0)", "equivalent_wavevectors": 2, "frequency_cm-1": 16, "speed_km_per_s": 2.2, "lifetime_ps": 130, "percent_of_heat": 1.3}], "heat_capacity_weighted_anharmonic_linewidth_percent_of_frequency": 1.6, "cubic_forces_at_classical_thermal_displacements_percent_of_harmonic": 11, "four_phonon_percent_of_heat_carrying_phonons_scattering": 6, "tunnelling_percent_of_conductivity": 3}, "structure": {"cell": {"a": 16.311, "b": 3.851, "c": 6.604, "beta": 92.27}, "sites": [["Pa", "4i", 0.159, 0, 0.4258], ["Pa", "4i", 0.3393, 0, 0.114], ["N", "4i", 0.12, 0, 0.7372], ["N", "4i", 0.2014, 0, 0.1042], ["N", "4i", 0.3009, 0, 0.4491], ["Cl", "4i", 0.4542, 0, 0.7671]], "relaxed_in": "r²SCAN+rVV10", "starting_structure": "a guess, made by putting other elements into another crystal's structure, and relaxing or resizing it with learned potentials"}, "ground_state": {"method": "r²SCAN+rVV10", "program": "dft", "energy_above_hull_meV_per_atom": 0, "magnetic_order": "none"}, "notes_on_the_results": {"notes": ["The conductivity would be 7% higher without four-phonon scattering, and 1% lower in the relaxation-time approximation.", "Our own correction for the longest sound waves, which phono3py's mesh samples poorly, gives 10% of the conductivity.", "The grains' walls are taken to scatter every phonon. The conductivity in grains includes 0.21 W/(m K) of tunnelling, which was calculated again with the walls' scattering added to the modes' widths. The values by axis within one grain include tunnelling.", "Tunnelling isn't calculated again for the mean values without four-phonon scattering and with one isotope of each element, but is held at 0.21 W/(m K).", "By the fitted force constants, the lowest optical mode at Γ is 81 cm⁻¹, moving the atoms mostly along b, with 96% of its kinetic energy on Pa (82% on Pa2 and 14% on Pa1); and the lowest mode of the waves that double the cell, at the zone-boundary point q = (1, 0, 0), is 25 cm⁻¹, moving the atoms mostly along c, with 90% of its kinetic energy on Pa (47% on Pa2 and 43% on Pa1). Under 40 cm⁻¹ the fit can be off by tens of cm⁻¹, and can hide a weak instability. A mode can be low because its atoms are heavy, so these shares needn't show which atom is held most loosely.", "A separate calculation of its harmonic spectrum, by frozen waves, found no imaginary mode at its own wavevectors.", "The remaining notes are on the crystal's structure and ground state.", "The crystal's strongest bonds, judged by their lengths, formed layers before its relaxation, and now form a three-dimensional network."]}, "run_times": {"this_property": ["Drawing of randomly displaced supercells: 2 s on 4 vCPUs (AMD EPYC).", "r²SCAN+rVV10 single point, 78 runs: from 10 s (48 atoms, 2×2×2 k-mesh) to 48 s (60 atoms, 8 k-points) on 16 vCPUs, summing to 25 min.", "r²SCAN+rVV10 single point, 44 runs: from 24 s (36 atoms, 2×2×2 k-mesh) to 38 s (36 atoms, 8 k-points) on 4 vCPUs (Intel Xeon), summing to 23 min.", "r²SCAN DFPT permittivity and Born charges with their ground state (12 atoms, 80 k-points, 80-point k-mesh for the field's response in a reduced basis, 480-point k-mesh for the sum of the electric susceptibility): 4.0 min on 16 vCPUs (Intel Xeon).", "phono3py and FourPhonon, phonon Boltzmann transport with three-phonon scattering and randomly sampled four-phonon processes, after a fit of force constants to given forces (12 atoms, 702 three-phonon q-points): 6.9 min on 16 vCPUs (AMD EPYC).", "Together these used 11 vCPU-hours."]}}